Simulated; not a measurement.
{"series": "Adsorption of light diatomic gases on α-cristobalite SiO₂(101) with 4.9 Si–CH₃ per nm²", "what_changes": "the molecule", "about": "These values are gathered from the members' own records, and the series may have further members that aren't given here. A pair of members is compared in the methods that have both. The methods disagree on it if two put it in opposite orders, each by more than any stated margin, and it's otherwise too close to tell if one is within that margin. Signs are counted likewise. A percentage is null where the mean size is within the margin. Agreement between methods doesn't show that they're right.", "quantities": [{"quantity": "adsorption energy, in eV", "methods_and_checks": ["Plane-wave PAW DFT, with one adsorbate in a periodic slab's cell. A learned potential proposed the poses, r²SCAN+rVV10 relaxed the best, and the other functionals took its lowest structure, which they relaxed again on metals and left as it was elsewhere, so another form may be lower in them. Each value is for the lowest structure found in which the adsorbate stays whole, counted from the clean slab and the free adsorbate, and is negative for binding. A member that reacted in every start, or in effect in its lowest structure, is missing. Reactions weren't searched for and no barrier was calculated, so a member with no remark on a lower product may be only metastable too. Members can also differ in their cell, as each one's coverage shows, and unlike surfaces in their slab's thickness and in how fully they're ended."], "members": [{"member": "H2", "note": "0.6 per nm²; no bond to the surface; its class is unchecked against measurements", "r²SCAN+rVV10": -0.05, "rev-vdW-DF2": -0.06, "RPBE-D3": -0.09, "HSE06-D3": -0.08, "ωB97M-V": -0.07}, {"member": "N2", "note": "0.6 per nm²; no bond to the surface; its class is unchecked against measurements", "r²SCAN+rVV10": -0.1, "rev-vdW-DF2": -0.1, "RPBE-D3": -0.14, "HSE06-D3": -0.13, "ωB97M-V": -0.12}, {"member": "CO", "note": "0.6 per nm²; no bond to the surface; the search also met a lower product of a reaction, at -0.15 eV in r²SCAN+rVV10; its class is unchecked against measurements", "r²SCAN+rVV10": -0.12, "rev-vdW-DF2": -0.11, "RPBE-D3": -0.15, "HSE06-D3": -0.15, "ωB97M-V": -0.13}, {"member": "NO", "note": "0.6 per nm²; no bond to the surface; the search also met a lower product of a reaction, at -0.81 eV in r²SCAN+rVV10; its class is unchecked against measurements", "r²SCAN+rVV10": -0.16, "rev-vdW-DF2": -0.14, "RPBE-D3": -0.15, "HSE06-D3": -0.14, "ωB97M-V": -0.15}, {"member": "O2", "note": "0.6 per nm²; no bond to the surface; the search also met a lower product of a reaction, at -1.64 eV in r²SCAN+rVV10; its class is unchecked against measurements", "r²SCAN+rVV10": -0.13, "rev-vdW-DF2": -0.08, "RPBE-D3": -0.09, "HSE06-D3": -0.07, "ωB97M-V": -0.12}], "agreement": {"margin": 0.05, "all methods": {"on_each_member's_sign": {"agree": 4, "disagree": 0, "too_close_to_tell": 1}, "on_each_pair's_order": {"agree": 1, "disagree": 0, "too_close_to_tell": 9}}, "rev-vdW-DF2 against r²SCAN+rVV10": {"on_each_member's_sign": {"agree": 4, "disagree": 0, "too_close_to_tell": 1}, "on_each_pair's_order": {"agree": 1, "disagree": 0, "too_close_to_tell": 9}, "mean_difference": 0.014, "mean_absolute_difference_as_percent_of_the_mean_size": 16.1, "mean_absolute_difference_in_changes_between_members_as_percent_of_their_mean_size": null}, "RPBE-D3 against r²SCAN+rVV10": {"on_each_member's_sign": {"agree": 4, "disagree": 0, "too_close_to_tell": 1}, "on_each_pair's_order": {"agree": 2, "disagree": 0, "too_close_to_tell": 8}, "mean_difference": -0.012, "mean_absolute_difference_as_percent_of_the_mean_size": 28.6, "mean_absolute_difference_in_changes_between_members_as_percent_of_their_mean_size": null}, "HSE06-D3 against r²SCAN+rVV10": {"on_each_member's_sign": {"agree": 4, "disagree": 0, "too_close_to_tell": 1}, "on_each_pair's_order": {"agree": 2, "disagree": 0, "too_close_to_tell": 8}, "mean_difference": -0.002, "mean_absolute_difference_as_percent_of_the_mean_size": 30.4, "mean_absolute_difference_in_changes_between_members_as_percent_of_their_mean_size": null}, "ωB97M-V against r²SCAN+rVV10": {"on_each_member's_sign": {"agree": 4, "disagree": 0, "too_close_to_tell": 1}, "on_each_pair's_order": {"agree": 2, "disagree": 0, "too_close_to_tell": 8}, "mean_difference": -0.006, "mean_absolute_difference_as_percent_of_the_mean_size": 12.5, "mean_absolute_difference_in_changes_between_members_as_percent_of_their_mean_size": null}}}]}